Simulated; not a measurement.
{"formula": "Rb2LiTaTe4", "space_group": "Fddd", "property": "orbital make-up of the electronic states", "method": {"name": "r²SCAN+rVV10, with Löwdin's projections of the states", "program": "our DFT code", "known_error": "In our tests on 61 crystals, our DFT code and VASP agreed within 0.05 eV on a centre and 1 point on a share nine times in ten, but another choice of orbitals often changes a share by 10 to 60% of itself, and typically moves a centre by 0.1 eV, or by 0.3 for an early metal's d and 0.7 for a metal's p."}, "notes": ["Our DFT code projects the states on free atoms' orbitals, made orthogonal by Löwdin's method, and our own script averages over energy, so counts and shares are approximate.", "A shell's centre is the mean energy of the middle 80% of its filled states, over all its element's atoms, and its marks are the means around their 10% and 90% points. Its count includes its share of the bonds, so a formally empty shell has one too.", "Energies are from the valence-band top, and states are counted down to −17 eV. A shell may have gaps between its marks, so its centre is a mean and needn't be a level. Weight in a distant band can pull a mark far out, and the centre too.", "The shares of the highest filled and the lowest empty state are means over any states that are degenerate with them. Those within 0.3 eV can differ, since a flatter band nearby can outweigh that state.", "The rest of the states lies in shells that aren't named, such as most elements' outer s, or in no orbital, as between the atoms. Most metals' empty p shells aren't projected on, so their neighbours' counts and shares take in part of that weight.", "These states are calculated without spin–orbit coupling, which would split Rb 4p, Ta 5d and Te 5p.", "The remaining notes are on the crystal's structure and ground state.", "The gap in r²SCAN+rVV10 is typically 20 to 30% too narrow, by our tests."], "values": {"filled_shells": {"Rb 4p": {"electrons_per_atom": 6.0, "centre_eV": -11.36, "lower_mark_eV": -11.5, "upper_mark_eV": -11.1}, "Ta 5d": {"electrons_per_atom": 3.9, "centre_eV": -2.23, "lower_mark_eV": null, "upper_mark_eV": -1.4}, "Te 5s": {"electrons_per_atom": 1.8, "centre_eV": -10.3, "lower_mark_eV": -10.9, "upper_mark_eV": -9.0}, "Te 5p": {"electrons_per_atom": 4.7, "centre_eV": -1.83, "lower_mark_eV": -3.1, "upper_mark_eV": -0.5}}, "shares_within_0.3_eV_of_the_valence_band_top_percent": {"Te 5p": 94, "Ta 5d": 3, "the rest": 3}, "shares_within_0.3_eV_of_the_conduction_band_bottom_percent": {"Ta 5d": 66, "Te 5p": 23, "Te 5s": 1, "the rest": 10}, "shares_of_the_highest_filled_state_percent": {"Te 5p": 94, "Ta 5d": 4, "Te 5s": 1, "the rest": 2}, "shares_of_the_lowest_empty_state_percent": {"Ta 5d": 73, "Te 5p": 16, "the rest": 11}}, "structure": {"origin_choice": 2, "cell": {"a": 6.424, "b": 14.364, "c": 26.399}, "sites": [["Rb", "16g", 0.125, 0.125, 0.3053], ["Li", "8a", 0.125, 0.125, 0.125], ["Ta", "8b", 0.125, 0.125, 0.625], ["Te", "32h", 0.1108, 0.2704, 0.8181]], "relaxed_in": "r²SCAN+rVV10", "starting_structure": "a guess, made by putting other elements into a known structure and scaling its cell"}, "ground_state": {"method": "r²SCAN+rVV10", "program": "our DFT code", "energy_above_hull_meV_per_atom": 30, "magnetic_order": "none"}, "notes_on_the_results": {"notes": ["Part of Ta 5d lies far down, among the s bands, which pull its lower mark down to −5.7 eV, so that isn't given as a value.", "The highest energy at which Rb 4p holds most of the states is −11.25 eV, and the next band begins 0.20 eV above that."]}, "run_times": {"this_property": ["Our DFT code, r²SCAN+rVV10 single point with density of states (16 atoms, 5×5×5 k-mesh, 10×10×10 k-mesh for the density of states): 2.1 min on 16 vCPUs (Intel Xeon)."]}}